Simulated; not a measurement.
{"formula": "V3Al", "space_group": "P4/mmm", "property": "altermagnetism and spin splitting", "method": {"name": "r²SCAN", "program": "dft", "known_error": "Its classing of a given order agreed with a second analysis for all 137 antiferromagnets in our tests, so it is as sure as the calculated order and structure."}, "notes": ["The remaining notes are on the crystal's structure and ground state.", "r²SCAN can give a metal moments that are too large, or that the real one lacks, and can choose the wrong order.", "r²SCAN's large moments on V made several metals' volumes over 5% too large in our tests."], "caution": "The crystal's structure or ground state is in some doubt; see the notes after the results.", "values": {"is_altermagnet": false, "largest_spin_moment_within_a_sphere_μB": 1.54}, "structure": {"cell": {"a": 3.078, "c": 5.985}, "sites": [["V", "1a", 0, 0, 0], ["V", "2h", 0.5, 0.5, 0.2296], ["Al", "1b", 0, 0, 0.5]], "relaxed_in": "r²SCAN", "starting_structure": "a guess, made by putting other elements into another crystal's structure, and relaxing or resizing it with learned potentials"}, "ground_state": {"method": "r²SCAN", "program": "dft", "energy_above_hull_meV_per_atom": 47, "magnetic_order": "antiferromagnetic"}, "notes_on_the_results": {"notes": ["In the calculated order, spins are opposed in all of the V2–V2 pairs at 2.75 Å and in all at 3.08 Å. An element's sites are numbered as they come in the structure. The real crystal's pattern can be another.", "It isn't an altermagnet, since a translation takes one spin's atoms to the other's, which makes the two spins' bands the same at every k-point. None of the orders that were searched is one.", "The remaining notes are on the crystal's structure and ground state.", "The crystal lies 47 meV per atom above another structure of this formula, one from our own calculations in space group Fm-3m."]}}